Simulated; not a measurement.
{"series": "Single impacts of Ar on Si(100)-(2×1), with one H on each dimer atom, along the normal, aimed at point 2 of an evenly scattered sequence", "what_changes": "the impact's energy", "about": "These values are gathered from the members' own records, and the series may have further members that aren't given here. A pair of members is compared in the methods that have both. The methods disagree on it if two put it in opposite orders, each by more than any stated margin, and it's otherwise too close to tell if one is within that margin. Signs are counted likewise. A percentage is null where the mean size is within the margin. Agreement between methods doesn't show that they're right.", "quantities": [{"quantity": "the share of its energy that the projectile takes away, in %", "methods_and_checks": ["Each value is from one trajectory of a neutral atom into a slab at rest, by Born–Oppenheimer dynamics in VASP in the functional that is named. It hasn't been checked against measurements. The periodic cells are small, which can change what leaves and the damage. Such cells were tested against much larger ones with Ar, on a learned potential. Where either cell lost an atom off its top, both lost as many in about 70%. The counts of broken bonds differed by 28% of their mean. Bonds are judged by distance."], "members": [{"member": "25 eV", "note": "In r²SCAN: The Ar is reflected, and keeps 0.80 eV (3.2% of its energy). Nothing else leaves within 544 fs. Once relaxed, atoms of the slab that have moved by over 1 Å: 2 Si and 2 H (the deepest began 4.0 Å beneath the host's top), of which 1 took a like atom's place. The furthest move is 9.32 Å. Bonds between its remaining atoms that are broken: 6 Si–Si and 1 Si–H. New ones: 8 Si–Si and 1 Si–H (1.51 to 2.67 Å). Its own record lists a doubt.", "r²SCAN": 3.2}, {"member": "50 eV", "note": "In r²SCAN: The Ar is reflected, and keeps 1.68 eV (3.4% of its energy). Knocked off the top: H. Once relaxed, atoms of the slab that have moved by over 1 Å: 3 Si and 1 H (the deepest began 5.3 Å beneath the host's top), of which 1 took a like atom's place. The furthest move is 3.69 Å. Bonds between its remaining atoms that are broken: 6 Si–Si. New ones: 7 Si–Si (2.30 to 2.59 Å). Its own record lists a doubt.", "r²SCAN": 3.4}]}, {"quantity": "the projectile's greatest depth beneath the host's highest atom, in Å", "methods_and_checks": ["Each value is from one trajectory of a neutral atom into a slab at rest, by Born–Oppenheimer dynamics in VASP in the functional that is named. It hasn't been checked against measurements."], "members": [{"member": "25 eV", "note": "Its own record lists a doubt.", "r²SCAN": -0.42}, {"member": "50 eV", "note": "Its own record lists a doubt.", "r²SCAN": 0.35}]}, {"quantity": "the greatest kinetic energy of any of the slab's atoms, in eV", "methods_and_checks": ["Each value is from one trajectory of a neutral atom into a slab at rest, by Born–Oppenheimer dynamics in VASP in the functional that is named. It hasn't been checked against measurements."], "members": [{"member": "25 eV", "note": "Its own record lists a doubt.", "r²SCAN": 13.46}, {"member": "50 eV", "note": "Its own record lists a doubt.", "r²SCAN": 31.84}]}, {"quantity": "the potential energy at the step with the greatest force on the projectile, in eV", "methods_and_checks": ["Single points in VASP on structures from one r²SCAN trajectory for each member, counted from the slab at rest and the projectile far away. All the methods share those structures, and what an impact leaves is partly chance, so their agreement doesn't make a jump between members a trend. No such energy has been checked against a measurement."], "members": [{"member": "25 eV", "note": "Its own record lists a doubt.", "r²SCAN": 10.71, "r²SCAN+rVV10": 10.55, "PBEsol": 9.95, "RPBE": 11.08}, {"member": "50 eV", "note": "Its own record lists a doubt.", "r²SCAN": 18.34, "r²SCAN+rVV10": 18.18, "PBEsol": 17.49, "RPBE": 18.79}], "agreement": {"margin": 0.2, "all methods": {"on_each_member's_sign": {"agree": 2, "disagree": 0}, "on_each_pair's_order": {"agree": 1, "disagree": 0}}, "r²SCAN+rVV10 against r²SCAN": {"on_each_member's_sign": {"agree": 2, "disagree": 0}, "on_each_pair's_order": {"agree": 1, "disagree": 0}, "mean_difference": -0.16, "mean_absolute_difference_as_percent_of_the_mean_size": 1.1, "mean_absolute_difference_in_changes_between_members_as_percent_of_their_mean_size": 0.0}, "PBEsol against r²SCAN": {"on_each_member's_sign": {"agree": 2, "disagree": 0}, "on_each_pair's_order": {"agree": 1, "disagree": 0}, "mean_difference": -0.805, "mean_absolute_difference_as_percent_of_the_mean_size": 5.5, "mean_absolute_difference_in_changes_between_members_as_percent_of_their_mean_size": 1.2}, "RPBE against r²SCAN": {"on_each_member's_sign": {"agree": 2, "disagree": 0}, "on_each_pair's_order": {"agree": 1, "disagree": 0}, "mean_difference": 0.41, "mean_absolute_difference_as_percent_of_the_mean_size": 2.8, "mean_absolute_difference_in_changes_between_members_as_percent_of_their_mean_size": 1.0}}}, {"quantity": "the lasting energy of the relaxed slab and of all that left it, in eV", "methods_and_checks": ["Single points in VASP on structures from one r²SCAN trajectory for each member, counted from the slab at rest and the projectile far away. All the methods share those structures, and what an impact leaves is partly chance, so their agreement doesn't make a jump between members a trend. No such energy has been checked against a measurement. The periodic cells are small, which can change what leaves and the damage. Such cells were tested against much larger ones with Ar, on a learned potential. Where either cell lost an atom off its top, both lost as many in about 70%. The counts of broken bonds differed by 28% of their mean. Bonds are judged by distance."], "members": [{"member": "25 eV", "note": "One k-point couples the damage to its periodic images, so each method's value includes +0.53 eV, by which a shifted 2×2 mesh changes r²SCAN's on the same structures. Its own record lists a doubt.", "r²SCAN": 7.97, "r²SCAN+rVV10": 7.88, "PBEsol": 6.77, "RPBE": 7.25}, {"member": "50 eV", "note": "One k-point couples the damage to its periodic images, so each method's value includes +0.60 eV, by which a shifted 2×2 mesh changes r²SCAN's on the same structures. Its own record lists a doubt.", "r²SCAN": 9.49, "r²SCAN+rVV10": 9.45, "PBEsol": 8.52, "RPBE": 8.69}], "agreement": {"margin": 0.3, "all methods": {"on_each_member's_sign": {"agree": 2, "disagree": 0}, "on_each_pair's_order": {"agree": 1, "disagree": 0}}, "r²SCAN+rVV10 against r²SCAN": {"on_each_member's_sign": {"agree": 2, "disagree": 0}, "on_each_pair's_order": {"agree": 1, "disagree": 0}, "mean_difference": -0.065, "mean_absolute_difference_as_percent_of_the_mean_size": 0.7, "mean_absolute_difference_in_changes_between_members_as_percent_of_their_mean_size": 3.3}, "PBEsol against r²SCAN": {"on_each_member's_sign": {"agree": 2, "disagree": 0}, "on_each_pair's_order": {"agree": 1, "disagree": 0}, "mean_difference": -1.09, "mean_absolute_difference_as_percent_of_the_mean_size": 12.4, "mean_absolute_difference_in_changes_between_members_as_percent_of_their_mean_size": 15.1}, "RPBE against r²SCAN": {"on_each_member's_sign": {"agree": 2, "disagree": 0}, "on_each_pair's_order": {"agree": 1, "disagree": 0}, "mean_difference": -0.76, "mean_absolute_difference_as_percent_of_the_mean_size": 8.7, "mean_absolute_difference_in_changes_between_members_as_percent_of_their_mean_size": 5.3}}}]}